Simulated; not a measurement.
{"formula": "LuAcS3", "space_group": "Cmcm", "property": "effective masses", "method": {"name": "r²SCAN without spin–orbit coupling or phonons, as the bare bands' conductivity masses, averaged over each edge's carriers at 300 K", "program": "The DFT code and BoltzTraP2 26.3.1", "known_error": "In our tests against HSE06 with spin–orbit coupling, r²SCAN's mean masses were 8% off for the electrons of 12 semiconductors and 13% off for the holes of nine, which were mostly too light."}, "notes": ["A carrier's mass is the harmonic mean over directions.", "The distance to the next band is the least at one k-point, among the states within 0.1 eV of the edge.", "Spin–orbit coupling on its heavy atoms can change the masses markedly.", "Coordinates of k are in the reciprocal axes of the conventional cell.", "The remaining notes are on the crystal's structure and ground state.", "The gap in r²SCAN is typically 20 to 30% too narrow, by our tests."], "caution": "The crystal's structure or ground state is in some doubt; see the notes after the results.", "values": {"electron_mass_mₑ": 0.49, "electron_masses_by_direction_mₑ": {"along a": 0.35, "along b": 0.55, "along c": 0.71}, "electron_density_of_states_mass_mₑ": 0.51, "effective_density_of_conduction_states_at_300_K_per_cm3": 9.1e+18, "conduction_bottom_at": "zone-boundary point k = (0, 1, 0)", "distance_to_the_next_conduction_band_eV": 0.78, "hole_mass_mₑ": 0.63, "hole_masses_by_direction_mₑ": {"along c": 0.33, "along a": 1.1, "along b": 1.3}, "hole_density_of_states_mass_mₑ": 0.73, "effective_density_of_valence_states_at_300_K_per_cm3": 1.6e+19, "valence_top_at": "Γ", "distance_to_the_next_valence_band_eV": 0.16}, "structure": {"cell": {"a": 4.004, "b": 12.779, "c": 9.692}, "sites": [["Lu", "4a", 0, 0, 0], ["Ac", "4c", 0, 0.255, 0.25], ["S", "4c", 0, 0.9244, 0.25], ["S", "8f", 0, 0.3624, 0.5572]], "relaxed_in": "r²SCAN", "starting_structure": "a guess, made by putting other elements into another crystal's structure, and relaxing or resizing it with learned potentials"}, "ground_state": {"method": "r²SCAN", "program": "dft", "energy_above_hull_meV_per_atom": 16, "magnetic_order": "none"}, "notes_on_the_results": {"notes": ["The remaining notes are on the crystal's structure and ground state.", "The crystal lies 16 meV per atom above another structure of this formula, one built by analogy with a form of LaLuS₃, in space group Pnma."]}, "run_times": {"this_property": ["r²SCAN single point with band energies, 2 runs (10 atoms, 48 k-points): 36 s (bands at 52 k-points) and 39 s (bands at 57 k-points) on 4 vCPUs (Intel Xeon).", "r²SCAN single point with band energies, 4 runs (10 atoms, 48 k-points): from 15 s to 35 s (both of those: bands at 320 k-points) on 16 vCPUs, summing to 88 s.", "BoltzTraP2, band interpolation and Boltzmann transport (10 atoms, 5 bands, 395 irreducible k-points): 24 s on 4 vCPUs (AMD EPYC).", "Together these used 30 vCPU-minutes."]}}